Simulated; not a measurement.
{"formula": "Ca4Zn3Ga5", "space_group": "Pm", "property": "plasma frequency and Fermi velocity", "method": {"name": "r²SCAN", "program": "The DFT code and BoltzTraP2 26.3.1", "known_error": "In our tests on 28 metals, its plasma frequencies missed the measured ones by 13% in the median and were mostly too high, most of all in the magnets Fe and FeSn, at 1.7 and 2.6 times the measured."}, "notes": ["BoltzTraP2 interpolated the bands from 1700 irreducible k-points. The sums over the Fermi surface are at 300 K, without spin–orbit coupling. The plasma frequency is Drude's, unscreened. All electrons are taken to have one mean free path λ, which isn't calculated. Correlations that make electrons heavier are left out."], "structure": {"cell": {"a": 7.291, "b": 4.445, "c": 7.671, "beta": 89.99}, "sites": [["Ca", "1a", 0, 0, 0], ["Ca", "1a", 0.494, 0, 0.0869], ["Ca", "1b", 0.0008, 0.5, 0.5881], ["Ca", "1b", 0.4958, 0.5, 0.5017], ["Zn", "1a", 0.1904, 0, 0.3788], ["Zn", "1a", 0.6872, 0, 0.713], ["Zn", "1b", 0.3082, 0.5, 0.8773], ["Ga", "1a", 0.3, 0, 0.7059], ["Ga", "1a", 0.8006, 0, 0.3872], ["Ga", "1b", 0.193, 0.5, 0.2062], ["Ga", "1b", 0.6902, 0.5, 0.8791], ["Ga", "1b", 0.8086, 0.5, 0.2069]], "relaxed_in": "r²SCAN", "starting_structure": "a guess, made by putting other elements into another crystal's structure, and relaxing or resizing it with learned potentials"}, "values": {"plasma_frequency_eV": 3.56, "rms_fermi_velocity_1e5_m_per_s": 5.42, "resistivity_times_mean_free_path_1e-16_ohm_m2": 23.2, "lowest_plasma_frequency_eV": 2.8, "highest_plasma_frequency_eV": 4.45, "resistivity_times_mean_free_path_along_best_axis_1e-16_ohm_m2": 14.7, "resistivity_times_mean_free_path_along_worst_axis_1e-16_ohm_m2": 34.0}, "ground_state": {"method": "r²SCAN", "program": "dft", "energy_above_hull_meV_per_atom": 2, "magnetic_order": "none"}, "notes_on_the_results": {"notes": ["The plasma frequency is 4.45 eV along b, 3.21 at 5° from c and 2.80 at 5° from the normal to the bc plane, with a root mean square of 3.56. On their own k-mesh, these sums have 0.34 states per eV and atom at the Fermi level.", "The resistivity times λ is 14.7 × 10⁻¹⁶ Ω m² along b, 31.5 at 9° from [101] and 34.0 at 12° from [10−1], with a harmonic mean of 23.2."]}, "run_times": {"this_property": ["r²SCAN single point with band energies, 7 runs (12 atoms, 180 k-points): from 18 s (bands at 91 k-points) to 82 s (bands at 1,700 k-points) on 16 vCPUs (AMD EPYC), summing to 4.8 min.", "BoltzTraP2, band interpolation and Boltzmann transport, 4 runs (12 atoms): from 4 s (7 bands, 91 irreducible k-points) to 19 s (7 bands, 1,700 irreducible k-points) on 4 vCPUs (AMD EPYC), summing to 34 s.", "Together these used 79 vCPU-minutes."]}}